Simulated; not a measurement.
{"series": "Ir clusters on TiN(111), with a full layer of O in the places of the next N, and H on one O in three", "what_changes": "the number of atoms", "about": "These values are gathered from the members' own records, and the series may have further members that aren't given here. A pair of members is compared in the methods that have both. The methods disagree on it if two put it in opposite orders, each by more than any stated margin, and it's otherwise too close to tell if one is within that margin. Signs are counted likewise. A percentage is null where the mean size is within the margin. Agreement between methods doesn't show that they're right.", "quantities": [{"quantity": "heaped less flat, for the whole cluster (positive if flat is lower), in eV", "methods_and_checks": ["Slab DFT in our DFT code, on the lowest flat and heaped clusters that a search with learned potentials and DFT found. Each semilocal method relaxed those, and any hybrid's or VASP's values are single points. A positive binding is a gain. One that breaks or much stretches a bond of the slab counts as reacted, and is used only where no other was found, or where most clusters react. A cluster is heaped if an atom sits on top of others, or stands over 1.2 Å above one and clearly further from the slab, so an upright one counts. Any other is called flat, and can be tilted, puckered or even three-dimensional. Either may be a saddle. This method missed our own marks against measurements. In r²SCAN+rVV10, dimers' binding on metals had a median error of 47% (0.09 eV; always guessing the measured median gives 34%), too strong in 6 of 14, with the right sign in 10 of 11 changes over 0.1 eV. Lone atoms' binding, nearly all on metals, had a median error of 26% (0.53 eV; always guessing the measured median gives 15%), too strong in 21 of 26, with the right sign in 48 of 62 changes over 0.1 eV. Whether the flat cluster of six is the lower gave the observed wetting in 50 of 59 pairs, and wrongly said 'wets' in 9 and 'does not wet' in 0, while guessing that metals alone are wetted gets 50. No nitride, silica or passivated face was among these. The search can miss a form's lowest cluster, and the slab, its mesh or a sheet's cell can be too small. A search of twice the effort from another seed, on 25 random pairs whose surface mostly stays intact, ended over 0.1 eV lower for 8 of 129 structures and as much higher for 1 (by at most 1.2 eV, or 11% of that one's binding against free atoms). It found 6 forms that the first hadn't, and missed 3. With a denser mesh (and a metal one layer thicker) or a wider sheet, the binding per atom of 12 clusters of four against free atoms moved by at most 0.09 eV (2%). Heaped less flat moved by at most 0.11 eV (10% of its mean size), but for one case whose new search missed the lowest heap, by 2.0 eV."], "members": [{"member": "2 atoms", "note": "A reacted structure lies 3.1 eV lower in r²SCAN+rVV10. Its own record lists doubts.", "r²SCAN+rVV10": 0.06, "PBEsol": 0.3}, {"member": "3 atoms", "note": "A reacted structure lies 2.5 eV lower in r²SCAN+rVV10. Its own record lists doubts.", "r²SCAN+rVV10": -0.89, "RPBE": -0.92, "PBEsol": -0.31}, {"member": "4 atoms", "note": "Its flat form's atoms differ in height by 1.1 Å, so that form isn't a level layer. A reacted structure lies 1.3 eV lower in r²SCAN+rVV10. Its own record lists doubts.", "r²SCAN+rVV10": -0.82, "RPBE": -1.12, "PBEsol": -0.92}, {"member": "6 atoms", "note": "Its flat form's atoms differ in height by 1.2 Å, so that form isn't a level layer. A reacted structure lies 1.5 eV lower in r²SCAN+rVV10. Its own record lists doubts.", "r²SCAN+rVV10": -2.75, "PBEsol": -2.73}], "agreement": {"margin": 0.05, "all methods": {"on_each_member's_sign": {"agree": 4, "disagree": 0}, "on_each_pair's_order": {"agree": 5, "disagree": 1}}, "PBEsol against r²SCAN+rVV10": {"on_each_member's_sign": {"agree": 4, "disagree": 0}, "on_each_pair's_order": {"agree": 5, "disagree": 1}, "mean_difference": 0.185, "mean_absolute_difference_as_percent_of_the_mean_size": 20.8, "mean_absolute_difference_in_changes_between_members_as_percent_of_their_mean_size": 26.6}, "RPBE against r²SCAN+rVV10": {"on_each_member's_sign": {"agree": 2, "disagree": 0}, "on_each_pair's_order": {"agree": 0, "disagree": 1}, "mean_difference": -0.165, "mean_absolute_difference_as_percent_of_the_mean_size": 19.3, "mean_absolute_difference_in_changes_between_members_as_percent_of_their_mean_size": 385.7}}}, {"quantity": "binding of the last atom, against a lone adatom, in eV", "methods_and_checks": ["Slab DFT in our DFT code, on the lowest flat and heaped clusters that a search with learned potentials and DFT found. Each semilocal method relaxed those, and any hybrid's or VASP's values are single points. A positive binding is a gain. One that breaks or much stretches a bond of the slab counts as reacted, and is used only where no other was found, or where most clusters react. A cluster is heaped if an atom sits on top of others, or stands over 1.2 Å above one and clearly further from the slab, so an upright one counts. Any other is called flat, and can be tilted, puckered or even three-dimensional. Either may be a saddle. This method missed our own marks against measurements. In r²SCAN+rVV10, dimers' binding on metals had a median error of 47% (0.09 eV; always guessing the measured median gives 34%), too strong in 6 of 14, with the right sign in 10 of 11 changes over 0.1 eV. Lone atoms' binding, nearly all on metals, had a median error of 26% (0.53 eV; always guessing the measured median gives 15%), too strong in 21 of 26, with the right sign in 48 of 62 changes over 0.1 eV. Whether the flat cluster of six is the lower gave the observed wetting in 50 of 59 pairs, and wrongly said 'wets' in 9 and 'does not wet' in 0, while guessing that metals alone are wetted gets 50. No nitride, silica or passivated face was among these. The search can miss a form's lowest cluster, and the slab, its mesh or a sheet's cell can be too small. A search of twice the effort from another seed, on 25 random pairs whose surface mostly stays intact, ended over 0.1 eV lower for 8 of 129 structures and as much higher for 1 (by at most 1.2 eV, or 11% of that one's binding against free atoms). It found 6 forms that the first hadn't, and missed 3. With a denser mesh (and a metal one layer thicker) or a wider sheet, the binding per atom of 12 clusters of four against free atoms moved by at most 0.09 eV (2%). Heaped less flat moved by at most 0.11 eV (10% of its mean size), but for one case whose new search missed the lowest heap, by 2.0 eV."], "members": [{"member": "2 atoms", "note": "A reacted structure lies 3.1 eV lower in r²SCAN+rVV10. Its own record lists doubts.", "r²SCAN+rVV10": 3.32}, {"member": "3 atoms", "note": "A reacted structure lies 2.5 eV lower in r²SCAN+rVV10. Its own record lists doubts.", "r²SCAN+rVV10": 3.83}, {"member": "4 atoms", "note": "Its flat form's atoms differ in height by 1.1 Å, so that form isn't a level layer. A reacted structure lies 1.3 eV lower in r²SCAN+rVV10. Its own record lists doubts.", "r²SCAN+rVV10": 3.89, "RPBE": 4.31}, {"member": "5 atoms", "note": "A reacted structure lies 2.3 eV lower in r²SCAN+rVV10. Its own record lists doubts.", "r²SCAN+rVV10": 3.6, "RPBE": 3.26}, {"member": "6 atoms", "note": "Its flat form's atoms differ in height by 1.2 Å, so that form isn't a level layer. A reacted structure lies 1.5 eV lower in r²SCAN+rVV10. Its own record lists doubts.", "r²SCAN+rVV10": 4.52, "RPBE": 4.83}], "agreement": {"margin": 0.05, "RPBE against r²SCAN+rVV10": {"on_each_member's_sign": {"agree": 3, "disagree": 0}, "on_each_pair's_order": {"agree": 3, "disagree": 0}, "mean_difference": 0.13, "mean_absolute_difference_as_percent_of_the_mean_size": 8.9, "mean_absolute_difference_in_changes_between_members_as_percent_of_their_mean_size": 82.6}}}, {"quantity": "energy per atom over the bulk metal, in eV", "methods_and_checks": ["Slab DFT in our DFT code, on the lowest flat and heaped clusters that a search with learned potentials and DFT found. Each semilocal method relaxed those, and any hybrid's or VASP's values are single points. A positive binding is a gain. One that breaks or much stretches a bond of the slab counts as reacted, and is used only where no other was found, or where most clusters react. A cluster is heaped if an atom sits on top of others, or stands over 1.2 Å above one and clearly further from the slab, so an upright one counts. Any other is called flat, and can be tilted, puckered or even three-dimensional. Either may be a saddle. This method missed our own marks against measurements. In r²SCAN+rVV10, dimers' binding on metals had a median error of 47% (0.09 eV; always guessing the measured median gives 34%), too strong in 6 of 14, with the right sign in 10 of 11 changes over 0.1 eV. Lone atoms' binding, nearly all on metals, had a median error of 26% (0.53 eV; always guessing the measured median gives 15%), too strong in 21 of 26, with the right sign in 48 of 62 changes over 0.1 eV. Whether the flat cluster of six is the lower gave the observed wetting in 50 of 59 pairs, and wrongly said 'wets' in 9 and 'does not wet' in 0, while guessing that metals alone are wetted gets 50. No nitride, silica or passivated face was among these. The search can miss a form's lowest cluster, and the slab, its mesh or a sheet's cell can be too small. A search of twice the effort from another seed, on 25 random pairs whose surface mostly stays intact, ended over 0.1 eV lower for 8 of 129 structures and as much higher for 1 (by at most 1.2 eV, or 11% of that one's binding against free atoms). It found 6 forms that the first hadn't, and missed 3. With a denser mesh (and a metal one layer thicker) or a wider sheet, the binding per atom of 12 clusters of four against free atoms moved by at most 0.09 eV (2%). Heaped less flat moved by at most 0.11 eV (10% of its mean size), but for one case whose new search missed the lowest heap, by 2.0 eV."], "members": [{"member": "2 atoms", "note": "A reacted structure lies 3.1 eV lower in r²SCAN+rVV10. Its own record lists doubts.", "r²SCAN+rVV10": 4.55, "PBEsol": 4.67}, {"member": "3 atoms", "note": "A reacted structure lies 2.5 eV lower in r²SCAN+rVV10. Its own record lists doubts.", "r²SCAN+rVV10": 3.82, "RPBE": 3.4, "PBEsol": 4.06}, {"member": "4 atoms", "note": "Its flat form's atoms differ in height by 1.1 Å, so that form isn't a level layer. A reacted structure lies 1.3 eV lower in r²SCAN+rVV10. Its own record lists doubts.", "r²SCAN+rVV10": 3.45, "RPBE": 2.92, "PBEsol": 3.53}, {"member": "5 atoms", "note": "A reacted structure lies 2.3 eV lower in r²SCAN+rVV10. Its own record lists doubts.", "r²SCAN+rVV10": 3.28, "RPBE": 2.84, "PBEsol": 3.35}, {"member": "6 atoms", "note": "Its flat form's atoms differ in height by 1.2 Å, so that form isn't a level layer. A reacted structure lies 1.5 eV lower in r²SCAN+rVV10. Its own record lists doubts.", "r²SCAN+rVV10": 3.01, "RPBE": 2.52, "PBEsol": 3.06}], "agreement": {"margin": 0.04, "all methods": {"on_each_member's_sign": {"agree": 5, "disagree": 0}, "on_each_pair's_order": {"agree": 10, "disagree": 0}}, "PBEsol against r²SCAN+rVV10": {"on_each_member's_sign": {"agree": 5, "disagree": 0}, "on_each_pair's_order": {"agree": 10, "disagree": 0}, "mean_difference": 0.112, "mean_absolute_difference_as_percent_of_the_mean_size": 3.1, "mean_absolute_difference_in_changes_between_members_as_percent_of_their_mean_size": 11.9}, "RPBE against r²SCAN+rVV10": {"on_each_member's_sign": {"agree": 4, "disagree": 0}, "on_each_pair's_order": {"agree": 6, "disagree": 0}, "mean_difference": -0.47, "mean_absolute_difference_as_percent_of_the_mean_size": 13.9, "mean_absolute_difference_in_changes_between_members_as_percent_of_their_mean_size": 14.6}}}]}